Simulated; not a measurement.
{"formula": "RaLa2ZnS5", "space_group": "I4/mcm", "property": "band gap", "method": {"name": "HSE06, without phonons or spin–orbit coupling, but for the values that name the coupling", "program": "dft", "known_error": "In our tests on 150 semiconductors to which it gave 1 to 4 eV, HSE06 missed the measured gap by 0.3 eV on average, and was up to about 1 eV too narrow in ionic ones."}, "notes": ["The change that spin–orbit coupling makes to the gap is from HSE06 made self-consistent with it.", "In our tests on 16 gaps under 4 eV, HSE06 with the coupling was 0.2 eV narrower than measured on average, and it can be 1 eV narrower in an ionic crystal.", "Coordinates of k are in the reciprocal axes of the conventional cell.", "The remaining notes are on the crystal's structure and ground state.", "Nearly all the compounds of Ra from which the hull is built are copies of like elements' compounds, so a missing competing phase is likelier than usual."], "structure": {"cell": {"a": 8.01, "c": 13.711}, "sites": [["Ra", "4a", 0, 0, 0.25], ["La", "8h", 0.1632, 0.6632, 0], ["Zn", "4b", 0, 0.5, 0.25], ["S", "4c", 0, 0, 0], ["S", "16l", 0.1482, 0.6482, 0.3644]], "relaxed_in": "r²SCAN+rVV10", "starting_structure": "a guess, made by putting other elements into another crystal's structure, with its cell estimated from like compounds, by learned potentials and a fit to DFT's volumes"}, "values": {"band_gap_eV": 2.36, "gap_type": "direct", "valence_top_at": "zone-boundary point k = (0, 0, 1)", "conduction_bottom_at": "zone-boundary point k = (0, 0, 1)", "least_direct_gap_eV": 2.36, "band_gap_with_spin_orbit_eV": 2.28, "gap_type_with_spin_orbit": "indirect", "least_direct_gap_with_spin_orbit_eV": 2.37}, "ground_state": {"method": "r²SCAN+rVV10", "program": "dft", "energy_above_hull_meV_per_atom": 0, "band_gap_eV": 1.84, "band_gap_with_spin_orbit_eV": 1.78, "magnetic_order": "none"}, "notes_on_the_results": {"notes": ["The valence bands are as high at Γ, to within 0.01 eV."]}, "run_times": {"this_property": ["HSE06 single point with band energies (18 atoms, 3×3×3 k-mesh, bands at 5 k-points): 43 s on 32 vCPUs (AMD EPYC).", "HSE06 single point (18 atoms, 2×2×2 k-mesh): 10 s on 16 vCPUs (AMD EPYC).", "HSE06+SOC single point (18 atoms, 2×2×2 k-mesh): 5.5 min on 32 vCPUs (Intel Xeon).", "Together these used 3.4 vCPU-hours."]}}